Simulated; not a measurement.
{"formula": "MnAs2Te4", "space_group": "C2/m", "property": "orbital make-up of the electronic states", "method": {"name": "r²SCAN+rVV10, with Löwdin's projections of the states", "program": "our DFT code", "known_error": "In our tests on 61 crystals, our DFT code and VASP agreed within 0.05 eV on a centre and 1 point on a share nine times in ten, but another choice of orbitals often changes a share by 10 to 60% of itself, and typically moves a centre by 0.1 eV, or by 0.3 for an early metal's d and 0.7 for a metal's p."}, "notes": ["Our DFT code projects the states on free atoms' orbitals, made orthogonal by Löwdin's method, and our own script averages over energy, so counts and shares are approximate.", "A shell's centre is the mean energy of the middle 80% of its filled states, over all its element's atoms, and its marks are the means around their 10% and 90% points. Its count includes its share of the bonds, so a formally empty shell has one too.", "Energies are from the valence-band top, and states are counted down to −12 eV, or −17 for As 4s, As 4p, Te 5s and Te 5p. A shell may have gaps between its marks, so its centre is a mean and needn't be a level. Weight in a distant band can pull a mark far out, and the centre too.", "The shares of the highest filled and the lowest empty state are means over any states that are degenerate with them. Those within 0.3 eV can differ, since a flatter band nearby can outweigh that state.", "The rest of the states lies in shells that aren't named, such as most elements' outer s, or in no orbital, as between the atoms. Most metals' empty p shells aren't projected on, so their neighbours' counts and shares take in part of that weight.", "These states are calculated without spin–orbit coupling, which would split Te 5p.", "The remaining notes are on the crystal's structure and ground state.", "Without a U, the gap in r²SCAN+rVV10 of a compound with moments on an open d shell can be several times too narrow.", "r²SCAN+rVV10 can choose the wrong magnetic order, or give one to a crystal that really has none."], "caution": "The crystal's structure or ground state is in some doubt; see the notes after the results.", "values": {"filled_shells": {"Mn 3d": {"electrons_per_atom": 5.4, "centre_eV": -3.3, "lower_mark_eV": -4.3, "upper_mark_eV": -1.5}, "As 4s": {"electrons_per_atom": 1.9, "centre_eV": -10.85, "lower_mark_eV": -13.6, "upper_mark_eV": -3.8}, "As 4p": {"electrons_per_atom": 3.0, "centre_eV": -4.1, "lower_mark_eV": -9.3, "upper_mark_eV": -1.8}, "Te 5s": {"electrons_per_atom": 1.9, "centre_eV": -11.18, "lower_mark_eV": -13.3, "upper_mark_eV": -7.2}, "Te 5p": {"electrons_per_atom": 4.3, "centre_eV": -2.82, "lower_mark_eV": -5.8, "upper_mark_eV": -0.7}}, "shares_within_0.3_eV_of_the_valence_band_top_percent": {"Te 5p": 72, "Mn 3d": 15, "As 4p": 6, "As 4s": 3, "Te 5s": 1, "the rest": 2}, "shares_within_0.3_eV_of_the_conduction_band_bottom_percent": {"As 4p": 46, "Te 5p": 28, "Mn 3d": 8, "Te 5s": 6, "As 4s": 1, "the rest": 12}, "shares_of_the_highest_filled_state_percent": {"Te 5p": 72, "Mn 3d": 15, "As 4s": 5, "As 4p": 4, "Te 5s": 1, "the rest": 2}, "shares_of_the_lowest_empty_state_percent": {"As 4p": 48, "Te 5p": 21, "Te 5s": 7, "Mn 3d": 3, "As 4s": 1, "the rest": 20}}, "structure": {"cell": {"a": 13.848, "b": 4.061, "c": 15.848, "beta": 116.99}, "sites": [["Mn", "2a", 0, 0, 0], ["Mn", "2c", 0, 0, 0.5], ["As", "4i", 0.2332, 0, 0.3823], ["As", "4i", 0.3601, 0, 0.126], ["Te", "4i", 0.0134, 0, 0.1818], ["Te", "4i", 0.1832, 0, 0.6839], ["Te", "4i", 0.3333, 0, 0.9499], ["Te", "4i", 0.3962, 0, 0.5582]], "relaxed_in": "r²SCAN+rVV10", "starting_structure": "a guess, made by putting other elements into a known structure and scaling its cell"}, "ground_state": {"method": "r²SCAN+rVV10", "program": "our DFT code", "energy_above_hull_meV_per_atom": 41, "magnetic_order": "antiferromagnetic"}, "notes_on_the_results": {"notes": ["The remaining notes are on the crystal's structure and ground state.", "Another structure of this formula, one built by analogy in space group R-3m, lies 8 meV per atom below the crystal."]}, "run_times": {"this_property": ["Our DFT code, r²SCAN+rVV10 single point with density of states (28 atoms, 63 k-points, 280-point k-mesh for the density of states, spin-polarised): 8.2 min on 16 vCPUs (AMD EPYC)."]}}